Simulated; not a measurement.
{"material": "P-3m1 BaMg₂Sb₂(10-11) on C2/c LuNbO₄(110)", "family": "junctions of semiconductors and insulators", "design": {"substrate": "LuNbO4", "film": "BaMg2Sb2", "fit": 1}, "method": "One abrupt interface between two stoichiometric slabs in vacuum, at 0 K, with the film strained to the substrate. Indices are on the axes of each space group's standard setting. Each crystal was relaxed beforehand in r²SCAN+rVV10 in VASP. The learned potential PET-MAD ranked its faces and endings, and with D3 chose the arrangement, and but for magnetic metals and some other magnets set the film's thinning and inner displacements and each slab's far face, which DFT holds as they are. r²SCAN+rVV10 in our DFT code (PAW, 480 eV, dipole correction) relaxed up to 6 Å on each side of the interface, and the same atoms of each slab alone, for up to three pairs of endings. The values are those of the pair with the highest work of separation less the cost of its two cuts, which is the potential's less what the bare slabs gain in DFT. Band edges are those of the unstrained bulk crystals in HSE06, plus any spin–orbit shift from r²SCAN in VASP, lined up by the atoms' potentials in each slab's middle, and followed to the interface along any field there.", "check_against_measurements": {"summary": "The valence offsets were compared with published measurements on 103 pairs, whatever face was measured, and the conduction offsets on 40, many of them derived from measured gaps. They were 0.91 and 0.93 eV off (root mean square). Half of the valence offsets were within 0.38 eV, but 19 missed by over 1 eV, and the worst by 3.9 eV. Sorted afterwards, those with a face that is said to be made neutral by a partly filled plane, or with a warning of a field, did no better than predicting no change, and those with a gap of over 6 eV were about 1.2 eV off. The work and the dipole are unchecked. About a fifth of the library was added after this comparison: most of its magnets, ordered alloys and semimetals, every crystal of over 24 atoms, and those with Pr, Nd or a noble gas.", "properties": {"valence offset": {"bar": "missed, with a mean error in a change of 0.92 eV, against a bar of 0.35 and 1.76 for predicting no change", "least_change_taken_as_resolved": "0.95 eV"}, "conduction offset": {"bar": "missed, with a mean error in a change of 0.70 eV, against a bar of 0.35 and 1.42 for predicting no change", "least_change_taken_as_resolved": "0.95 eV"}}}, "known_limit": "Where our DFT code holds a lanthanide's 4f shell in the core, it uses pslibrary's PAW files with an added f projector. That projector was set by agreement with VASP, so a repeat in VASP isn't wholly independent.", "warnings": ["The 4f electrons of Lu are held in the core, as for a trivalent atom, by pslibrary's PAW files with an added f projector that was set by agreement with VASP.", "Nothing tests how far the two crystals would react in time, or whether this interface could be grown. Other faces, endings or oxygen contents can give very different values."], "substrate": {"formula": "LuNbO4", "space_group": "C2/c", "lattice_lengths_A": [6.954, 10.71, 5.019], "face": "(110)", "cells_in_the_ending": 1, "outer_planes_before_relaxing": "LuO, O₂ at 0.6 Å, Nb at 1.3 Å, O at 1.6 Å", "on_the_relaxed_bare_face": "each element's outermost atom lies at a depth of 0.0 Å for O, 0.5 Å for Lu and 1.3 Å for Nb", "hse06_gap_eV": 5.2, "r2scan_rvv10_gap_without_spin_orbit_coupling_eV": 4.1, "spin_orbit_coupling_included": true, "bare_ionisation_energy_eV": 6.51, "bare_electron_affinity_eV": 1.31}, "film": {"formula": "BaMg2Sb2", "space_group": "P-3m1", "lattice_lengths_A": [4.776, 4.776, 8.149], "face": "(10-11)", "cells_in_the_ending": 1, "outer_planes_before_relaxing": "Mg, BaSb at 1.0 Å, Sb at 1.3 Å, Mg at 2.1 Å", "on_the_relaxed_bare_face": "each element's outermost atom lies at a depth of 0.0 Å for Mg, 0.3 Å for Sb and 0.5 Å for Ba", "note": "The lattice lengths are the unstrained crystal's, and the bare levels the strained film's.", "hse06_gap_eV": 1.17, "r2scan_rvv10_gap_without_spin_orbit_coupling_eV": 1.16, "spin_orbit_coupling_included": true, "bare_ionisation_energy_eV": 3.96, "bare_electron_affinity_eV": 2.8}, "fit": "2 cells of BaMg₂Sb₂(10-11) on 3 of LuNbO₄(110), with [2-1-1-3] along [1-1-2], in 89.5 Å² and 204 atoms; the film is strained by +2.7% and −0.2% in the plane and −0.2% along its normal", "values": {"valence_offset_eV": 3.92, "conduction_offset_eV": -0.11, "work_of_separation_J_per_m2": 1.06, "shortest_distance_across_A": 2.03, "interface_dipole_eV": 1.37, "alignment": "between types I and II, as the two conduction edges are nearly level"}, "standard_errors": {}, "definitions": {"valence_offset_eV": "The film's valence edge less the substrate's.", "conduction_offset_eV": "The film's conduction edge less the substrate's.", "work_of_separation_J_per_m2": "The energy to part the interface into two relaxed slabs, with the film still strained.", "shortest_distance_across_A": "The shortest distance between an atom of the substrate and one of the film.", "interface_dipole_eV": "How far joining raises the film's levels against the substrate's, from where a common vacuum level puts them."}, "search": ["the learned potential PET-MAD, with D3's dispersion, relaxed 32 placings, and has a work of separation of 1.17 J/m² for this one", "LuNbO₄ ends, before relaxing and in one cell of its face, in LuO, O₂ at 0.6 Å, Nb at 1.3 Å, O at 1.6 Å", "BaMg₂Sb₂ ends, before relaxing and in one cell of its face, in Mg, BaSb at 1.0 Å, Sb at 1.3 Å, Mg at 2.1 Å"], "other_endings": [], "bonding": "shortest distance across 2.03 Å (Mg–O, the film's atom first); contacts within 1.17 times their covalent radii and 0.7 Å of both atoms' shortest: Mg–O 4.5 per nm² at 2.03–2.20 Å, Ba–O 3.4 per nm² at 2.82–2.96 Å, Sb–Lu 3.4 per nm² at 3.03–3.27 Å", "structure": {"cell_A": [[-7.355, 5.942, 0.0], [-7.701, -5.942, 0.0], [0.0, 0.0, 53.76]], "symbols": "O Lu O O Nb O O Nb O O Lu O O Lu O O Nb O O Nb O O Lu O O Lu O O Nb O O Nb O O Lu O O Lu O O Nb O O Nb O O Lu O O Lu O O Nb O O Nb O O Lu O O Lu O O Nb O O Nb O O Lu O O Lu O O Nb O O Nb O O Lu O O Lu O O Nb O O Nb O O Lu O O Lu O O Nb O O Nb O O Lu O O Lu O O Nb O O Nb O O Lu O O Lu O O Nb O O Nb O O Lu O O Lu O O Nb O O Nb O O Lu O Mg Sb Ba Sb Mg Mg Sb Ba Sb Mg Mg Sb Ba Sb Mg Mg Sb Ba Sb Mg Mg Sb Ba Sb Mg Mg Sb Ba Sb Mg Mg Sb Ba Sb Mg Mg Sb Ba Sb Mg Mg Sb Ba Sb Mg Mg Sb Ba Sb Mg Mg Sb Ba Sb Mg Mg Sb Ba Sb Mg", "substrate_atoms": 144, "positions_from_the_learned_potential_A": [[-6.18, -0.09, 7.22], [-2.56, -1.72, 7.75], [-9.05, 2.19, 7.84], [-6.47, 2.72, 8.15], [-10.26, 0.86, 8.48], [-3.9, -0.46, 8.84], [-8.86, 4.27, 9.51], [-7.66, 2.81, 9.64], [-6.37, 0.99, 10.08], [-8.85, 1.6, 10.53], [-2.9, -0.46, 10.92], [-6.51, 3.54, 10.91], [-9.16, 3.91, 12.12], [-10.4, 1.99, 12.1], [-4.43, -0.11, 12.54], [-6.94, 0.51, 12.83], [-7.92, 4.52, 13.34], [-6.71, 3.15, 13.64], [-9.3, 2.07, 14.06], [-8.09, 0.7, 14.36], [-1.71, -1.23, 14.86], [-4.22, -0.61, 15.16], [-10.6, 3.23, 15.57], [-6.88, 1.32, 15.62], [-9.48, 1.67, 16.72], [-0.74, -0.24, 16.76], [-7.12, 3.6, 17.18], [-2.27, -1.73, 17.47], [-8.26, 2.29, 17.98], [-7.05, 0.91, 18.28], [-4.63, -0.16, 18.7], [-3.42, -1.53, 19.0], [-9.41, 2.48, 19.5], [-6.9, 3.1, 19.82], [-5.95, 0.98, 20.2], [-2.21, -0.89, 20.25], [-7.18, 5.37, 21.41], [-8.46, 3.47, 21.39], [-7.51, 1.36, 21.83], [-9.98, 2.01, 22.25], [-8.66, 0.1, 22.71], [-2.46, -1.26, 22.86], [-7.4, 3.5, 23.46], [-6.16, 2.11, 23.71], [-9.92, 0.27, 24.14], [-7.27, 0.73, 24.37], [-8.63, 4.84, 24.62], [-9.91, 3.02, 25.04], [-1.16, -0.09, 7.22], [-12.59, -1.72, 7.75], [-4.04, 2.19, 7.84], [-9.16, -3.23, 8.15], [-5.25, 0.86, 8.48], [-13.94, -0.46, 8.84], [-11.54, -1.67, 9.51], [-10.34, -3.13, 9.64], [-1.35, 0.99, 10.08], [-3.83, 1.6, 10.53], [-12.94, -0.46, 10.92], [-9.19, -2.4, 10.91], [-11.84, -2.04, 12.12], [-5.39, 1.99, 12.1], [-14.47, -0.11, 12.54], [-1.93, 0.51, 12.83], [-10.6, -1.42, 13.34], [-9.39, -2.8, 13.64], [-4.28, 2.07, 14.06], [-3.07, 0.7, 14.36], [-11.75, -1.23, 14.86], [-14.26, -0.61, 15.16], [-5.58, 3.23, 15.57], [-1.86, 1.32, 15.62], [-4.46, 1.67, 16.72], [-10.77, -0.24, 16.76], [-9.8, -2.34, 17.18], [-12.31, -1.73, 17.47], [-3.25, 2.29, 17.98], [-2.03, 0.91, 18.28], [-14.67, -0.16, 18.7], [-5.75, 4.41, 19.0], [-4.39, 2.48, 19.5], [-9.59, -2.84, 19.82], [-8.63, -4.94, 20.2], [-12.26, -0.9, 20.28], [-9.84, -0.56, 21.43], [-11.14, -2.46, 21.41], [-2.44, 1.43, 21.88], [-4.95, 1.95, 22.21], [-3.66, 0.16, 22.69], [-12.5, -1.32, 22.91], [-10.11, -2.42, 23.55], [-8.81, -3.75, 23.68], [-4.78, 0.16, 24.25], [-2.26, 0.89, 24.44], [-11.45, -1.23, 24.78], [-5.08, 2.84, 25.0], [-11.2, -0.09, 7.22], [-7.58, -1.72, 7.75], [-6.72, -3.75, 7.84], [-11.49, 2.72, 8.15], [-7.93, -5.08, 8.48], [-8.92, -0.46, 8.84], [-6.52, -1.67, 9.51], [-5.32, -3.13, 9.64], [-11.39, 0.99, 10.08], [-6.51, -4.34, 10.53], [-7.92, -0.46, 10.92], [-4.17, -2.4, 10.91], [-6.82, -2.04, 12.12], [-8.07, -3.95, 12.1], [-9.45, -0.11, 12.54], [-11.96, 0.51, 12.83], [-5.58, -1.42, 13.34], [-4.37, -2.8, 13.64], [-6.97, -3.87, 14.06], [-13.11, 0.7, 14.36], [-6.73, -1.23, 14.86], [-9.24, -0.61, 15.16], [-8.26, -2.72, 15.57], [-11.9, 1.32, 15.62], [-7.14, -4.28, 16.72], [-5.75, -0.24, 16.76], [-4.78, -2.34, 17.18], [-7.29, -1.73, 17.47], [-5.93, -3.65, 17.98], [-12.07, 0.91, 18.28], [-9.65, -0.16, 18.7], [-8.44, -1.53, 19.0], [-7.07, -3.46, 19.5], [-4.56, -2.84, 19.83], [-10.95, 0.99, 20.2], [-7.22, -0.92, 20.27], [-4.85, -0.58, 21.47], [-6.1, -2.49, 21.41], [-12.46, 1.37, 21.85], [-7.63, -3.98, 22.18], [-13.65, 0.12, 22.6], [-7.55, -1.43, 22.93], [-5.06, -2.56, 23.55], [-11.02, 2.12, 23.84], [-7.43, -5.6, 24.16], [-12.32, 0.81, 24.59], [-6.36, -1.28, 24.72], [-7.76, -3.06, 25.15], [-10.8, 0.94, 46.54], [-11.89, -1.66, 46.23], [-8.43, -2.29, 46.0], [-5.01, -2.86, 45.76], [-13.49, 0.52, 44.88], [-11.64, -2.02, 43.37], [-8.86, -1.68, 42.57], [-5.4, -2.29, 42.31], [-13.14, 0.07, 42.07], [-10.38, 0.43, 41.25], [-8.59, -2.08, 39.69], [-5.83, -1.72, 38.86], [-13.57, 0.65, 38.63], [-10.11, 0.04, 38.39], [-11.19, -2.57, 37.57], [-5.56, -2.11, 36.01], [-6.64, -4.72, 35.19], [-10.53, 0.61, 34.95], [-10.92, -2.97, 34.71], [-8.16, -2.61, 33.89], [-13.72, 0.82, 32.33], [-10.96, 1.18, 31.51], [-11.37, -2.41, 31.21], [-7.91, -3.04, 31.11], [-5.16, -2.58, 30.27], [-10.7, 0.79, 28.67], [-11.69, -1.67, 27.82], [-8.37, -2.45, 27.81], [-5.02, -2.75, 27.44], [-6.51, -4.7, 25.8], [-6.95, 3.91, 46.54], [-8.04, 1.31, 46.23], [-4.58, 0.68, 46.0], [-1.16, 0.11, 45.76], [-9.64, 3.49, 44.88], [-7.79, 0.95, 43.37], [-5.01, 1.29, 42.57], [-1.55, 0.68, 42.31], [-9.29, 3.04, 42.07], [-6.53, 3.4, 41.25], [-4.74, 0.89, 39.69], [-1.98, 1.26, 38.86], [-9.72, 3.62, 38.63], [-6.26, 3.01, 38.39], [-7.34, 0.4, 37.57], [-1.71, 0.86, 36.01], [-2.79, -1.75, 35.19], [-6.68, 3.58, 34.95], [-7.07, 0.0, 34.71], [-4.31, 0.36, 33.89], [-9.87, 3.79, 32.33], [-7.11, 4.15, 31.51], [-7.48, 0.6, 31.23], [-4.04, -0.01, 31.04], [-1.31, 0.27, 30.26], [-6.72, 3.66, 28.61], [-7.83, 1.02, 27.81], [-4.24, 0.99, 26.83], [-0.92, -0.18, 27.47], [-9.6, 3.09, 27.04]], "relaxed_positions_A": [[-6.18, -0.09, 7.22], [-2.56, -1.72, 7.75], [-9.05, 2.19, 7.84], [-6.47, 2.72, 8.15], [-10.26, 0.86, 8.48], [-3.9, -0.46, 8.84], [-8.86, 4.27, 9.51], [-7.66, 2.81, 9.64], [-6.37, 0.99, 10.08], [-8.85, 1.6, 10.53], [-2.9, -0.46, 10.92], [-6.51, 3.54, 10.91], [-9.16, 3.91, 12.12], [-10.4, 1.99, 12.1], [-4.43, -0.11, 12.54], [-6.94, 0.51, 12.83], [-7.92, 4.52, 13.34], [-6.71, 3.15, 13.64], [-9.3, 2.07, 14.06], [-8.09, 0.7, 14.36], [-1.71, -1.23, 14.86], [-4.22, -0.61, 15.16], [-10.6, 3.23, 15.57], [-6.88, 1.32, 15.62], [-9.48, 1.67, 16.72], [-0.74, -0.24, 16.76], [-7.12, 3.6, 17.18], [-2.27, -1.73, 17.47], [-8.26, 2.29, 17.98], [-7.05, 0.91, 18.28], [-4.63, -0.16, 18.7], [-3.42, -1.53, 19.0], [-9.41, 2.48, 19.5], [-6.9, 3.09, 19.8], [-5.94, 0.98, 20.22], [-2.19, -0.91, 20.23], [-7.18, 5.35, 21.37], [-8.45, 3.45, 21.39], [-7.53, 1.36, 21.76], [-9.99, 2.01, 22.19], [-8.63, 0.07, 22.66], [-2.43, -1.28, 22.8], [-7.39, 3.49, 23.41], [-6.12, 2.1, 23.69], [-9.89, 0.27, 24.09], [-7.22, 0.68, 24.29], [-8.61, 4.85, 24.57], [-9.9, 3.05, 25.0], [-1.16, -0.09, 7.22], [-12.59, -1.72, 7.75], [-4.04, 2.19, 7.84], [-9.16, -3.23, 8.15], [-5.25, 0.86, 8.48], [-13.94, -0.46, 8.84], [-11.54, -1.67, 9.51], [-10.34, -3.13, 9.64], [-1.35, 0.99, 10.08], [-3.83, 1.6, 10.53], [-12.94, -0.46, 10.92], [-9.19, -2.4, 10.91], [-11.84, -2.04, 12.12], [-5.39, 1.99, 12.1], [-14.47, -0.11, 12.54], [-1.93, 0.51, 12.83], [-10.6, -1.42, 13.34], [-9.39, -2.8, 13.64], [-4.28, 2.07, 14.06], [-3.07, 0.7, 14.36], [-11.75, -1.23, 14.86], [-14.26, -0.61, 15.16], [-5.58, 3.23, 15.57], [-1.86, 1.32, 15.62], [-4.46, 1.67, 16.72], [-10.77, -0.24, 16.76], [-9.8, -2.34, 17.18], [-12.31, -1.73, 17.47], [-3.25, 2.29, 17.98], [-2.03, 0.91, 18.28], [-14.67, -0.16, 18.7], [-5.75, 4.41, 19.0], [-4.39, 2.48, 19.5], [-9.59, -2.84, 19.79], [-8.63, -4.94, 20.21], [-12.24, -0.91, 20.25], [-9.84, -0.58, 21.39], [-11.12, -2.47, 21.4], [-2.47, 1.44, 21.77], [-4.96, 1.96, 22.14], [-3.63, 0.15, 22.64], [-12.48, -1.33, 22.86], [-10.1, -2.42, 23.48], [-8.77, -3.73, 23.64], [-4.74, 0.18, 24.19], [-2.21, 0.87, 24.3], [-11.43, -1.22, 24.73], [-5.05, 2.85, 24.95], [-11.2, -0.09, 7.22], [-7.58, -1.72, 7.75], [-6.72, -3.75, 7.84], [-11.49, 2.72, 8.15], [-7.93, -5.08, 8.48], [-8.92, -0.46, 8.84], [-6.52, -1.67, 9.51], [-5.32, -3.13, 9.64], [-11.39, 0.99, 10.08], [-6.51, -4.34, 10.53], [-7.92, -0.46, 10.92], [-4.17, -2.4, 10.91], [-6.82, -2.04, 12.12], [-8.07, -3.95, 12.1], [-9.45, -0.11, 12.54], [-11.96, 0.51, 12.83], [-5.58, -1.42, 13.34], [-4.37, -2.8, 13.64], [-6.97, -3.87, 14.06], [-13.11, 0.7, 14.36], [-6.73, -1.23, 14.86], [-9.24, -0.61, 15.16], [-8.26, -2.72, 15.57], [-11.9, 1.32, 15.62], [-7.14, -4.28, 16.72], [-5.75, -0.24, 16.76], [-4.78, -2.34, 17.18], [-7.29, -1.73, 17.47], [-5.93, -3.65, 17.98], [-12.07, 0.91, 18.28], [-9.65, -0.16, 18.7], [-8.44, -1.53, 19.0], [-7.07, -3.46, 19.5], [-4.55, -2.85, 19.8], [-10.93, 0.98, 20.21], [-7.21, -0.93, 20.24], [-4.84, -0.59, 21.42], [-6.08, -2.5, 21.39], [-12.5, 1.36, 21.74], [-7.63, -3.98, 22.1], [-13.63, 0.1, 22.56], [-7.52, -1.46, 22.88], [-5.03, -2.55, 23.45], [-10.99, 2.13, 23.81], [-7.39, -5.61, 24.12], [-12.29, 0.82, 24.51], [-6.29, -1.3, 24.64], [-7.72, -3.06, 25.07], [-10.86, 1.09, 46.51], [-11.95, -1.51, 46.2], [-8.49, -2.14, 45.97], [-5.07, -2.71, 45.73], [-13.55, 0.66, 44.85], [-11.7, -1.88, 43.34], [-8.93, -1.53, 42.54], [-5.47, -2.14, 42.28], [-13.21, 0.22, 42.04], [-10.44, 0.58, 41.22], [-8.66, -1.93, 39.66], [-5.89, -1.57, 38.83], [-13.63, 0.79, 38.6], [-10.17, 0.18, 38.36], [-11.26, -2.43, 37.54], [-5.62, -1.97, 35.98], [-6.71, -4.58, 35.15], [-10.6, 0.76, 34.92], [-10.98, -2.82, 34.68], [-8.22, -2.46, 33.86], [-13.79, 0.97, 32.3], [-11.02, 1.33, 31.48], [-11.43, -2.27, 31.23], [-7.97, -2.89, 31.05], [-5.22, -2.44, 30.23], [-10.76, 0.91, 28.68], [-11.78, -1.52, 27.74], [-8.43, -2.31, 27.76], [-5.09, -2.66, 27.36], [-6.49, -4.73, 25.81], [-7.01, 4.06, 46.51], [-8.1, 1.46, 46.2], [-4.64, 0.83, 45.97], [-1.22, 0.26, 45.73], [-9.7, 3.63, 44.85], [-7.85, 1.1, 43.34], [-5.08, 1.44, 42.54], [-1.61, 0.83, 42.28], [-9.36, 3.19, 42.04], [-6.59, 3.55, 41.22], [-4.81, 1.04, 39.66], [-2.04, 1.4, 38.83], [-9.78, 3.76, 38.6], [-6.32, 3.16, 38.36], [-7.41, 0.54, 37.54], [-1.77, 1.01, 35.98], [-2.86, -1.61, 35.15], [-6.75, 3.73, 34.92], [-7.13, 0.15, 34.68], [-4.37, 0.51, 33.86], [-9.94, 3.94, 32.3], [-7.17, 4.3, 31.48], [-7.53, 0.74, 31.24], [-4.11, 0.13, 30.96], [-1.36, 0.42, 30.24], [-6.8, 3.82, 28.62], [-7.93, 1.2, 27.8], [-4.4, 1.03, 27.0], [-1.03, -0.07, 27.41], [-9.69, 3.22, 27.01]], "largest_force_eV_per_A": 0.07}, "run_times": ["structure search with the learned potential PET-MAD and D3 (204 atoms): 588 s on 16 vCPUs (AMD EPYC).", "r²SCAN+rVV10 potentials and edges of a bulk crystal in our DFT code (12 atoms): 8 s on 16 vCPUs (AMD EPYC).", "HSE06 band edges of a bulk crystal in our DFT code (12 atoms): 42 s on 16 vCPUs (AMD EPYC).", "r²SCAN+rVV10 potentials and edges of a bulk crystal in our DFT code (5 atoms): 6 s on 16 vCPUs (AMD EPYC).", "HSE06 band edges of a bulk crystal in our DFT code (5 atoms): 8 s on 16 vCPUs (AMD EPYC).", "r²SCAN+rVV10 relaxation of a slab in our DFT code, 3 runs (144 to 204 atoms): 519 to 5,895 s each on 16 vCPUs (AMD EPYC, Intel Xeon).", "r²SCAN+rVV10 single point of a slab in our DFT code, 2 runs (144 to 204 atoms): 360 to 745 s each on 16 vCPUs (AMD EPYC).", "r²SCAN+rVV10 relaxation of a slab in our DFT code (60 atoms): 119 s on 16 vCPUs (Intel Xeon).", "r²SCAN+rVV10 single point of a slab in our DFT code (60 atoms): 20 s on 16 vCPUs (AMD EPYC)."]}